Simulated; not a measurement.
{"material": "R-3m LiRhO₂(0001) on R-3c Al₂O₃(01-12)", "family": "junctions of semiconductors and insulators", "design": {"substrate": "Al2O3", "film": "LiRhO2", "fit": 1}, "method": "One abrupt interface between two stoichiometric slabs in vacuum, at 0 K, with the film strained to the substrate. Indices are on the axes of each space group's standard setting. Each crystal was relaxed beforehand in r²SCAN+rVV10 in VASP. The learned potential PET-MAD ranked its faces and endings, and with D3 chose the arrangement, and but for magnetic metals and some other magnets set the film's thinning and inner displacements and each slab's far face, which DFT holds as they are. r²SCAN+rVV10 in our DFT code (PAW, 480 eV, dipole correction) relaxed up to 6 Å on each side of the interface, and the same atoms of each slab alone, for up to three pairs of endings. The values are those of the pair with the highest work of separation less the cost of its two cuts, which is the potential's less what the bare slabs gain in DFT. Band edges are those of the unstrained bulk crystals in HSE06, plus any spin–orbit shift from r²SCAN in VASP, lined up by the atoms' potentials in each slab's middle, and followed to the interface along any field there.", "check_against_measurements": {"summary": "The valence offsets were compared with published measurements on 103 pairs, whatever face was measured, and the conduction offsets on 40, many of them derived from measured gaps. They were 0.91 and 0.93 eV off (root mean square). Half of the valence offsets were within 0.38 eV, but 19 missed by over 1 eV, and the worst by 3.9 eV. Sorted afterwards, those with a face that is said to be made neutral by a partly filled plane, or with a warning of a field, did no better than predicting no change, and those with a gap of over 6 eV were about 1.2 eV off. The work and the dipole are unchecked. About a fifth of the library was added after this comparison: most of its magnets, ordered alloys and semimetals, every crystal of over 24 atoms, and those with Pr, Nd or a noble gas.", "properties": {"valence offset": {"bar": "missed, with a mean error in a change of 0.92 eV, against a bar of 0.35 and 1.76 for predicting no change", "least_change_taken_as_resolved": "0.95 eV"}, "conduction offset": {"bar": "missed, with a mean error in a change of 0.70 eV, against a bar of 0.35 and 1.42 for predicting no change", "least_change_taken_as_resolved": "0.95 eV"}}}, "known_limit": "Our DFT code often warns that a k-mesh, which is shifted off Γ, lacks the crystal's symmetry. For 107 bulk crystals with that warning, the HSE06 gaps were within 0.1 eV of VASP's. Its effect on the slabs is untested.", "warnings": ["Nothing tests how far the two crystals would react in time, or whether this interface could be grown. Other faces, endings or oxygen contents can give very different values."], "caution": "Some of these results are doubtful; see the notes after them.", "substrate": {"formula": "Al2O3", "space_group": "R-3c", "lattice_lengths_A": [4.749, 4.749, 12.952], "face": "(01-12)", "cells_in_the_ending": 1, "outer_planes_before_relaxing": "O₂, Al₂ at 0.4 Å, O₂ at 1.1 Å, Al₂ at 1.8 Å", "on_the_relaxed_bare_face": "each element's outermost atom lies at a depth of 0.0 Å for O and 0.4 Å for Al", "hse06_gap_eV": 8.2, "r2scan_rvv10_gap_without_spin_orbit_coupling_eV": 7.18, "spin_orbit_coupling_included": false, "bare_ionisation_energy_eV": 8.26, "bare_electron_affinity_eV": 0.07}, "film": {"formula": "LiRhO2", "space_group": "R-3m", "lattice_lengths_A": [3.034, 3.034, 13.973], "face": "(0001)", "cells_in_the_ending": 2, "outer_planes_before_relaxing": "Li, O₂ at 1.2 Å, Rh₂ at 2.3 Å", "on_the_relaxed_bare_face": "each element's outermost atom lies at a depth of 0.0 Å for Li, 0.8 Å for O and 1.9 Å for Rh", "note": "The lattice lengths are the unstrained crystal's, and the bare levels the strained film's.", "hse06_gap_eV": 3.38, "r2scan_rvv10_gap_without_spin_orbit_coupling_eV": 1.85, "spin_orbit_coupling_included": true, "bare_ionisation_energy_eV": 3.8, "bare_electron_affinity_eV": 0.42}, "fit": "6 cells of LiRhO₂(0001) on 2 of Al₂O₃(01-12), with [10-10] along [01-1-1], in 48.6 Å² and 196 atoms; the film is strained by +4.3% and −2.7% in the plane and −0.6% along its normal", "values": {"valence_offset_eV": 1.98, "conduction_offset_eV": -2.83, "work_of_separation_J_per_m2": 1.1, "shortest_distance_across_A": 1.81, "interface_dipole_eV": -2.48, "alignment": "straddling (type I), with the lower conduction edge in LiRhO₂ and the higher valence edge in LiRhO₂"}, "standard_errors": {}, "definitions": {"valence_offset_eV": "The film's valence edge less the substrate's.", "conduction_offset_eV": "The film's conduction edge less the substrate's.", "work_of_separation_J_per_m2": "The energy to part the interface into two relaxed slabs, with the film still strained.", "shortest_distance_across_A": "The shortest distance between an atom of the substrate and one of the film.", "interface_dipole_eV": "How far joining raises the film's levels against the substrate's, from where a common vacuum level puts them."}, "search": ["the learned potential PET-MAD, with D3's dispersion, relaxed 32 placings, and has a work of separation of 1.19 J/m² for this one", "Al₂O₃ ends, before relaxing and in one cell of its face, in O₂, Al₂ at 0.4 Å, O₂ at 1.1 Å, Al₂ at 1.8 Å", "LiRhO₂(0001) is made neutral by a partly filled outer plane, and ends, before relaxing and in 2 cells of its face, in Li, O₂ at 1.2 Å, Rh₂ at 2.3 Å"], "other_endings": [], "bonding": "shortest distance across 1.81 Å (Li–O, the film's atom first); contacts within 1.17 times their covalent radii and 0.7 Å of both atoms' shortest: Li–O 12.4 per nm² at 1.81–2.13 Å, O–Al 4.1 per nm² at 1.93–1.95 Å, Li–Al 8.2 per nm² at 2.38–2.54 Å", "structure": {"cell_A": [[0.0, 5.115, 0.0], [-9.498, 0.0, 0.0], [0.0, 0.0, 48.0]], "symbols": "O O Al Al O O Al Al O O O O Al Al O O Al Al O O O O Al Al O O Al Al O O O O Al Al O O Al Al O O O O Al Al O O Al Al O O O O Al Al O O Al Al O O O O Al Al O O Al Al O O O O Al Al O O Al Al O O O O Al Al O O Al Al O O O O Al Al O O Al Al O O Li O O Rh Rh O O Li Li O O Rh Rh O O Li Li O O Rh Rh O O Li Li O O Rh Rh O O Li Li O O Rh Rh O O Li Li O O Rh Rh O O Li Li O O Rh Rh O O Li Li O O Rh Rh O O Li Li O O Rh Rh O O Li Li O O Rh Rh O O Li Li O O Rh Rh O O Li Li O O Rh Rh O O Li", "substrate_atoms": 100, "positions_from_the_learned_potential_A": [[-1.61, 1.02, 6.54], [-0.77, 3.57, 6.54], [-0.13, 0.12, 6.95], [-2.24, 2.68, 6.95], [-3.3, 4.15, 7.45], [-3.82, 1.6, 7.45], [-2.39, 0.47, 8.23], [-4.73, 3.03, 8.23], [-0.73, 4.85, 8.68], [-1.64, 2.29, 8.68], [-4.01, 3.12, 9.95], [-3.11, 0.56, 9.95], [-2.37, 2.35, 10.34], [-0.0, 4.91, 10.34], [-0.92, 1.23, 11.05], [-1.45, 3.79, 11.05], [-4.75, 2.68, 11.75], [-2.37, 0.12, 11.75], [-3.1, 1.91, 12.11], [-4.02, 4.47, 12.11], [-1.65, 0.21, 13.46], [-0.73, 2.76, 13.46], [-0.0, 4.55, 13.81], [-2.37, 2.0, 13.81], [-3.29, 3.44, 14.52], [-3.83, 0.88, 14.52], [-2.37, 4.88, 15.23], [-4.75, 2.32, 15.23], [-0.73, 4.11, 15.58], [-1.65, 1.56, 15.58], [-4.02, 2.41, 16.93], [-3.1, 4.97, 16.93], [-2.37, 1.64, 17.28], [-0.0, 4.2, 17.28], [-0.92, 0.53, 17.97], [-1.45, 3.09, 17.96], [-4.74, 1.97, 18.68], [-2.38, 4.51, 18.69], [-3.11, 1.2, 19.07], [-4.01, 3.75, 19.09], [-1.68, 4.59, 20.35], [-0.76, 2.02, 20.32], [-0.09, 3.84, 20.79], [-2.43, 1.2, 20.78], [-3.29, 2.66, 21.72], [-3.83, 0.12, 21.64], [-2.38, 4.25, 22.46], [-4.78, 1.6, 22.35], [-0.82, 3.24, 22.49], [-1.57, 0.74, 22.44], [-6.36, 1.02, 6.54], [-5.51, 3.57, 6.54], [-4.88, 0.12, 6.95], [-6.99, 2.68, 6.95], [-8.05, 4.15, 7.45], [-8.57, 1.6, 7.45], [-7.14, 0.47, 8.23], [-9.48, 3.03, 8.23], [-5.48, 4.85, 8.68], [-6.39, 2.29, 8.68], [-8.76, 3.12, 9.95], [-7.86, 0.56, 9.95], [-7.12, 2.35, 10.34], [-4.75, 4.91, 10.34], [-5.67, 1.23, 11.05], [-6.2, 3.79, 11.05], [-9.5, 2.68, 11.75], [-7.12, 0.12, 11.75], [-7.85, 1.91, 12.11], [-8.77, 4.47, 12.11], [-6.4, 0.21, 13.46], [-5.48, 2.76, 13.46], [-4.75, 4.55, 13.81], [-7.12, 2.0, 13.81], [-8.04, 3.44, 14.52], [-8.58, 0.88, 14.52], [-7.12, 4.88, 15.23], [-9.5, 2.32, 15.23], [-5.48, 4.11, 15.58], [-6.4, 1.56, 15.58], [-8.77, 2.41, 16.93], [-7.85, 4.97, 16.93], [-7.12, 1.64, 17.28], [-4.75, 4.2, 17.28], [-5.67, 0.53, 17.97], [-6.21, 3.09, 17.97], [-9.5, 1.97, 18.67], [-7.13, 4.52, 18.7], [-7.85, 1.21, 19.08], [-8.78, 3.76, 19.09], [-6.38, 4.6, 20.35], [-5.42, 2.03, 20.35], [-4.73, 3.78, 20.82], [-7.04, 1.34, 20.75], [-8.07, 2.69, 21.62], [-8.59, 0.11, 21.55], [-7.02, 4.28, 22.08], [-0.09, 1.56, 21.93], [-5.58, 3.3, 22.43], [-6.4, 0.83, 22.45], [-4.63, 1.68, 41.46], [-6.21, 2.52, 40.69], [-4.63, 0.04, 40.62], [-4.63, 3.38, 39.6], [-6.21, 0.81, 39.54], [-6.22, 4.15, 38.52], [-4.63, 1.65, 38.49], [-6.2, 2.54, 37.27], [-4.62, 5.11, 37.26], [-4.63, 3.47, 36.04], [-6.21, 0.91, 36.04], [-6.21, 4.27, 34.97], [-4.63, 1.71, 34.97], [-4.63, 5.08, 33.9], [-6.21, 2.52, 33.9], [-4.63, 3.42, 32.65], [-6.21, 0.86, 32.65], [-6.21, 4.32, 31.41], [-4.63, 1.76, 31.41], [-4.63, 0.01, 30.34], [-6.21, 2.57, 30.34], [-6.21, 0.82, 29.27], [-4.63, 3.37, 29.27], [-6.16, 4.32, 28.0], [-4.61, 1.85, 27.92], [-4.62, 5.08, 26.53], [-6.03, 2.6, 26.69], [-6.21, 0.84, 25.61], [-4.64, 3.38, 25.43], [-4.54, 1.59, 24.28], [-6.43, 4.18, 24.65], [-6.68, 2.29, 23.62], [-7.79, 1.68, 41.46], [-9.38, 2.52, 40.69], [-7.8, 0.04, 40.62], [-7.8, 3.38, 39.6], [-9.38, 0.81, 39.54], [-9.38, 4.15, 38.52], [-7.8, 1.65, 38.49], [-9.37, 2.54, 37.27], [-7.79, 5.11, 37.26], [-7.8, 3.47, 36.04], [-9.38, 0.91, 36.04], [-9.38, 4.27, 34.97], [-7.8, 1.71, 34.97], [-7.8, 5.08, 33.9], [-9.38, 2.52, 33.9], [-7.8, 3.42, 32.65], [-9.38, 0.86, 32.65], [-9.38, 4.32, 31.41], [-7.8, 1.76, 31.41], [-7.8, 0.01, 30.34], [-9.38, 2.57, 30.34], [-9.38, 0.82, 29.27], [-7.8, 3.37, 29.27], [-9.41, 4.22, 28.16], [-7.77, 1.68, 28.12], [-7.64, 0.15, 26.88], [-9.47, 2.69, 26.99], [-9.37, 0.91, 25.94], [-7.79, 3.46, 25.92], [-7.93, 1.76, 24.81], [-9.33, 4.33, 24.97], [-9.38, 2.88, 24.0], [-1.46, 1.68, 41.46], [-3.05, 2.52, 40.69], [-1.46, 0.04, 40.62], [-1.46, 3.38, 39.6], [-3.05, 0.81, 39.54], [-3.05, 4.15, 38.52], [-1.46, 1.65, 38.49], [-3.04, 2.54, 37.27], [-1.45, 5.11, 37.26], [-1.46, 3.47, 36.04], [-3.05, 0.91, 36.04], [-3.05, 4.27, 34.97], [-1.46, 1.71, 34.97], [-1.46, 5.08, 33.9], [-3.05, 2.52, 33.9], [-1.46, 3.42, 32.65], [-3.05, 0.86, 32.65], [-3.05, 4.32, 31.41], [-1.46, 1.76, 31.41], [-1.46, 0.01, 30.34], [-3.05, 2.57, 30.34], [-3.05, 0.82, 29.27], [-1.46, 3.37, 29.27], [-3.05, 4.36, 27.99], [-1.43, 1.72, 28.08], [-1.59, 0.12, 26.85], [-3.16, 2.55, 26.6], [-3.01, 0.82, 25.56], [-1.47, 3.47, 25.81], [-1.31, 1.74, 24.86], [-2.89, 4.12, 24.31], [-2.35, 2.05, 23.44]], "relaxed_positions_A": [[-1.61, 1.02, 6.54], [-0.77, 3.57, 6.54], [-0.13, 0.12, 6.95], [-2.24, 2.68, 6.95], [-3.3, 4.15, 7.45], [-3.82, 1.6, 7.45], [-2.39, 0.47, 8.23], [-4.73, 3.03, 8.23], [-0.73, 4.85, 8.68], [-1.64, 2.29, 8.68], [-4.01, 3.12, 9.95], [-3.11, 0.56, 9.95], [-2.37, 2.35, 10.34], [-0.0, 4.91, 10.34], [-0.92, 1.23, 11.05], [-1.45, 3.79, 11.05], [-4.75, 2.68, 11.75], [-2.37, 0.12, 11.75], [-3.1, 1.91, 12.11], [-4.02, 4.47, 12.11], [-1.65, 0.21, 13.46], [-0.73, 2.76, 13.46], [0.0, 4.55, 13.81], [-2.37, 2.0, 13.81], [-3.29, 3.44, 14.52], [-3.83, 0.88, 14.52], [-2.37, 4.88, 15.23], [-4.75, 2.32, 15.23], [-0.73, 4.11, 15.58], [-1.65, 1.56, 15.58], [-4.02, 2.41, 16.93], [-3.1, 4.97, 16.93], [-2.37, 1.64, 17.28], [0.0, 4.2, 17.28], [-0.92, 0.53, 17.97], [-1.45, 3.08, 17.97], [-4.74, 1.97, 18.68], [-2.38, 4.51, 18.69], [-3.11, 1.2, 19.08], [-4.01, 3.75, 19.09], [-1.69, 4.58, 20.36], [-0.76, 2.02, 20.32], [-0.1, 3.83, 20.79], [-2.43, 1.2, 20.79], [-3.29, 2.65, 21.73], [-3.83, 0.12, 21.65], [-2.39, 4.25, 22.48], [-4.78, 1.6, 22.38], [-0.83, 3.23, 22.49], [-1.57, 0.74, 22.45], [-6.36, 1.02, 6.54], [-5.51, 3.57, 6.54], [-4.88, 0.12, 6.95], [-6.99, 2.68, 6.95], [-8.05, 4.15, 7.45], [-8.57, 1.6, 7.45], [-7.14, 0.47, 8.23], [-9.48, 3.03, 8.23], [-5.48, 4.85, 8.68], [-6.39, 2.29, 8.68], [-8.76, 3.12, 9.95], [-7.86, 0.56, 9.95], [-7.12, 2.35, 10.34], [-4.75, 4.91, 10.34], [-5.67, 1.23, 11.05], [-6.2, 3.79, 11.05], [-9.5, 2.68, 11.75], [-7.12, 0.12, 11.75], [-7.85, 1.91, 12.11], [-8.77, 4.47, 12.11], [-6.4, 0.21, 13.46], [-5.48, 2.76, 13.46], [-4.75, 4.55, 13.81], [-7.12, 2.0, 13.81], [-8.04, 3.44, 14.52], [-8.58, 0.88, 14.52], [-7.12, 4.88, 15.23], [-9.5, 2.32, 15.23], [-5.48, 4.11, 15.58], [-6.4, 1.56, 15.58], [-8.77, 2.41, 16.93], [-7.85, 4.97, 16.93], [-7.12, 1.64, 17.28], [-4.75, 4.2, 17.28], [-5.67, 0.53, 17.97], [-6.21, 3.09, 17.98], [-9.5, 1.97, 18.67], [-7.13, 4.52, 18.7], [-7.85, 1.21, 19.09], [-8.78, 3.75, 19.09], [-6.38, 4.59, 20.35], [-5.42, 2.03, 20.35], [-4.73, 3.77, 20.83], [-7.03, 1.33, 20.75], [-8.07, 2.69, 21.62], [-8.59, 0.1, 21.55], [-7.02, 4.28, 22.07], [-0.09, 1.56, 21.94], [-5.59, 3.29, 22.44], [-6.4, 0.82, 22.45], [-4.63, 1.7, 41.54], [-6.21, 2.54, 40.77], [-4.63, 0.05, 40.7], [-4.63, 3.4, 39.68], [-6.21, 0.83, 39.62], [-6.22, 4.17, 38.6], [-4.63, 1.67, 38.57], [-6.21, 2.55, 37.35], [-4.62, 5.13, 37.34], [-4.63, 3.48, 36.12], [-6.21, 0.93, 36.12], [-6.21, 4.29, 35.05], [-4.63, 1.73, 35.05], [-4.63, 5.1, 33.98], [-6.21, 2.54, 33.98], [-4.63, 3.44, 32.73], [-6.21, 0.88, 32.73], [-6.21, 4.34, 31.49], [-4.63, 1.78, 31.49], [-4.63, 0.03, 30.42], [-6.21, 2.59, 30.42], [-6.21, 0.84, 29.35], [-4.63, 3.39, 29.35], [-6.17, 4.34, 28.05], [-4.61, 1.88, 27.97], [-4.61, 5.11, 26.56], [-6.03, 2.63, 26.72], [-6.2, 0.87, 25.65], [-4.63, 3.41, 25.47], [-4.55, 1.6, 24.32], [-6.41, 4.22, 24.69], [-6.71, 2.27, 23.59], [-7.8, 1.7, 41.54], [-9.38, 2.54, 40.77], [-7.8, 0.05, 40.7], [-7.8, 3.4, 39.68], [-9.38, 0.83, 39.62], [-9.38, 4.17, 38.6], [-7.8, 1.67, 38.57], [-9.37, 2.55, 37.35], [-7.79, 5.13, 37.34], [-7.8, 3.48, 36.12], [-9.38, 0.93, 36.12], [-9.38, 4.29, 35.05], [-7.8, 1.73, 35.05], [-7.8, 5.1, 33.98], [-9.38, 2.54, 33.98], [-7.8, 3.44, 32.73], [-9.38, 0.88, 32.73], [-9.38, 4.34, 31.49], [-7.8, 1.78, 31.49], [-7.8, 0.03, 30.42], [-9.38, 2.59, 30.42], [-9.38, 0.84, 29.35], [-7.8, 3.39, 29.35], [-9.42, 4.25, 28.2], [-7.79, 1.72, 28.16], [-7.63, 0.18, 26.93], [-9.46, 2.72, 27.03], [-9.36, 0.95, 25.97], [-7.78, 3.5, 25.94], [-7.92, 1.79, 24.86], [-9.32, 4.36, 25.0], [-9.37, 2.93, 24.01], [-1.46, 1.7, 41.54], [-3.05, 2.54, 40.77], [-1.46, 0.05, 40.7], [-1.47, 3.4, 39.68], [-3.05, 0.83, 39.62], [-3.05, 4.17, 38.6], [-1.47, 1.67, 38.57], [-3.04, 2.55, 37.35], [-1.45, 5.13, 37.34], [-1.46, 3.48, 36.12], [-3.05, 0.93, 36.12], [-3.05, 4.29, 35.05], [-1.46, 1.73, 35.05], [-1.46, 5.1, 33.98], [-3.05, 2.54, 33.98], [-1.46, 3.44, 32.73], [-3.05, 0.88, 32.73], [-3.05, 4.34, 31.49], [-1.46, 1.78, 31.49], [-1.46, 0.03, 30.42], [-3.05, 2.59, 30.42], [-3.05, 0.84, 29.35], [-1.46, 3.39, 29.35], [-3.04, 4.38, 28.03], [-1.41, 1.75, 28.12], [-1.58, 0.14, 26.89], [-3.14, 2.58, 26.63], [-3.01, 0.85, 25.6], [-1.46, 3.49, 25.83], [-1.31, 1.76, 24.89], [-2.89, 4.14, 24.34], [-2.32, 2.05, 23.44]], "largest_force_eV_per_A": 0.029}, "notes_on_the_results": {"warnings": ["LiRhO₂'s bare levels, and so the dipole, are those of its partly filled plane, and may be far from a real surface's. So may the line-up, where the crystals hardly bond."]}, "run_times": ["structure search with the learned potential PET-MAD and D3 (196 atoms): 546 s on 16 vCPUs (AMD EPYC).", "r²SCAN+rVV10 potentials and edges of a bulk crystal in our DFT code, 2 runs (4 to 10 atoms): 7 to 8 s each on 16 vCPUs (AMD EPYC).", "HSE06 band edges of a bulk crystal in our DFT code, 2 runs (4 to 10 atoms): 5 to 20 s each on 16 vCPUs (AMD EPYC, Intel Xeon).", "r²SCAN+rVV10 relaxation of a slab in our DFT code, 3 runs (96 to 196 atoms): 53 to 379 s each on 16 vCPUs (AMD EPYC).", "r²SCAN+rVV10 single point of a slab in our DFT code, 3 runs (96 to 196 atoms): 26 to 106 s each on 16 vCPUs (AMD EPYC)."]}